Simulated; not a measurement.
{"title": "Diffusion of Br through β-Ta, as an interstitial", "series": ["Br in elemental metals, between the sites", "Light impurities in β-Ta, between the sites"], "method": "Plane-wave PAW DFT in VASP 6.6.1, in a neutral periodic cell of the ideal crystal, of fixed size, with no spin–orbit coupling. The supercells have no spin, though PBEsol tested the guest's main structures for a moment. The learned potentials PET-OMat-S 1.0 and PET-MAD-S 1.6 proposed structures and shaped the optimiser's steps, and give none of the values. r²SCAN relaxed them with quicker settings: a coarse 2×2×2 k-mesh, a smearing of 0.2 eV, a cutoff of 400 eV, and softer PAW datasets, some with fewer semicore shells. Those also gave the guest's force constants, by central differences with the host held still. Its final energies are single points at 500 eV, with the recommended or harder datasets, on a 4×4×4 mesh in the coarse mesh's density (Harris's energy), extrapolated from a smearing of 0.1 eV to none. For those each structure was given any symmetry that it had within 0.1 Å, and stretched to those datasets' lattice, which was relaxed at 800 eV. r²SCAN+rVV10, PBEsol and RPBE gave single points at those structures on the coarse mesh, stretched to each one's own lattice (for r²SCAN+rVV10 only to first order, by the pressure), and take r²SCAN's correction for the mesh and its force constants. Each relaxed its own gases and elements.", "search": "Between them the potentials found 20 forms and tried 148 paths. r²SCAN's runs on those that could matter numbered 73 for single points, 5 for relaxations and 12 for searches for saddles. Each new saddle that converged was followed down to its ends. Twenty random cases were searched again, harder and from another seed but with the same potentials. They gave no path that was over 0.02 eV (1%) lower. The guest may push out a host atom that stays near, but the crystal has no other defect. In a real film, grain boundaries are often much faster than the lattice.", "definitions": "A migration barrier is the highest saddle of the lowest path found on which the guest can travel without end in those directions, over its lowest form. Directions are on the conventional cell's three axes. The diffusivity is a lone interstitial's, from harmonic transition-state theory for each hop found, summed over the crystal's network of them. It counts only the guest's own vibrations, and leaves out the host's, tunnelling, recrossing, expansion, melting and changes of phase. The theory fails where a barrier is under a few kT, and an error of 0.1 eV is 0.75 decades at 400 °C. The activation energy and D₀ are those of the tangent to ln D against 1/kT. The permeability is the interstitials' steady flux times a film's thickness, with 1 bar of each named gas on one side and no guest on the other. It assumes a dilute solution, surfaces in equilibrium with the gases, and that no compound of the guest forms, so under a reactive gas it's only a coefficient, to be scaled down to the guest's real activity. A relaxation volume is the defect's swelling of the crystal at a fixed shape: the rise in the cell's pressure times its volume, over the bulk modulus for an even scaling of the perfect crystal. A free crystal's can differ much where the crystal is anisotropic or its atoms shift under pressure, and a small one even in sign. The strain energy is roughly what the even swelling would release, and hasn't been taken off.", "known_errors": "We found no sound measurement for this sort of guest and host, so these values are unchecked. In tests, a still finer mesh moved barriers by up to 0.04 eV (3%) in eight cases, harder datasets at 600 eV by up to 0.01 eV (1%) in six, and a self-consistent density by as much in five. The fine mesh's own correction can be 0.2 eV (about 10%), so the path that the coarse one chose may not be quite the lowest. The cell's size wasn't tested. Relaxation volumes come from the coarse mesh, and were up to 12% off for five interstitials, and probably about 20% for copper's vacancy, though one doubtful test gave 50%. A hop that seemed to lie well under the highest had only one single point, which can miss its top.", "doubts": ["Some of these results are doubtful; see the notes after them."], "host": {"name": "β-Ta", "structure": "σ type (the β phase)", "space_group": "P4_2/mnm (136)", "r²SCAN lattice constants, Å": [10.221, 10.221, 5.308], "r²SCAN bulk modulus, under a uniform stretch with no relaxation, GPa": 206, "supercell": "120 sites, about 14 Å or more from their images"}, "traps": "In r²SCAN, a vacancy binds this guest by 4.76 eV. With vacancies in equilibrium, r²SCAN has only about 10^-13 of the guests as interstitials at 400 °C. So a measured diffusivity would be that much lower, unless the guest moves faster with vacancies, which wasn't calculated. Such traps lower the effective diffusivity, but not the steady permeation by interstitials.", "values": {"migration barrier in all three dimensions, eV": {"static": {"r²SCAN": 1.27, "r²SCAN+rVV10": 1.3, "PBEsol": 1.22, "RPBE": 1.15}, "with zero-point energies": {"r²SCAN": 1.26, "r²SCAN+rVV10": 1.29, "PBEsol": 1.21, "RPBE": 1.14}}, "agreement": "r²SCAN, r²SCAN+rVV10, PBEsol and RPBE put the lowest static barrier from 1.15 to 1.30 eV, a spread of 12% of r²SCAN's value.", "diffusivity in the fastest direction": {"direction, in r²SCAN at 400 °C": "within the (0 0 1) plane", "log₁₀ D, with D in m²/s": {"100 °C": {"r²SCAN": -22.7, "r²SCAN+rVV10": -23.1, "PBEsol": -22.2, "RPBE": -21.2}, "400 °C": {"r²SCAN": -15.4, "r²SCAN+rVV10": -15.5, "PBEsol": -15.1, "RPBE": -14.6}, "800 °C": {"r²SCAN": -12.0, "r²SCAN+rVV10": -12.1, "PBEsol": -11.9, "RPBE": -11.6}}, "activation energy at 400 °C, eV": {"r²SCAN": 1.21, "r²SCAN+rVV10": 1.23, "PBEsol": 1.17, "RPBE": 1.09}, "log₁₀ D₀ at 400 °C, with D₀ in m²/s": {"r²SCAN": -6.3, "r²SCAN+rVV10": -6.3, "PBEsol": -6.4, "RPBE": -6.5}}, "diffusivity in the slowest direction": {"direction, in r²SCAN at 400 °C": "along [0 0 1]", "log₁₀ D, with D in m²/s": {"100 °C": {"r²SCAN": -23.4, "r²SCAN+rVV10": -23.8, "PBEsol": -22.9, "RPBE": -21.9}, "400 °C": {"r²SCAN": -16.1, "r²SCAN+rVV10": -16.2, "PBEsol": -15.8, "RPBE": -15.3}, "800 °C": {"r²SCAN": -12.7, "r²SCAN+rVV10": -12.8, "PBEsol": -12.5, "RPBE": -12.3}}, "activation energy at 400 °C, eV": {"r²SCAN": 1.21, "r²SCAN+rVV10": 1.23, "PBEsol": 1.17, "RPBE": 1.09}, "log₁₀ D₀ at 400 °C, with D₀ in m²/s": {"r²SCAN": -7.0, "r²SCAN+rVV10": -7.0, "PBEsol": -7.0, "RPBE": -7.1}}, "log₁₀ of the permeability in the fastest direction, in atoms m⁻¹ s⁻¹": {"under Br₂": {"100 °C": {"r²SCAN": -45.4, "r²SCAN+rVV10": -43.4, "PBEsol": -40.4, "RPBE": -49.3}, "400 °C": {"r²SCAN": -17.5, "r²SCAN+rVV10": -16.4, "PBEsol": -14.8, "RPBE": -19.7}, "800 °C": {"r²SCAN": -4.5, "r²SCAN+rVV10": -3.8, "PBEsol": -2.9, "RPBE": -6.0}}, "under HBr and H₂": {"100 °C": {"r²SCAN": -53.1, "r²SCAN+rVV10": -51.0, "PBEsol": -48.0, "RPBE": -56.2}, "400 °C": {"r²SCAN": -22.0, "r²SCAN+rVV10": -20.8, "PBEsol": -19.2, "RPBE": -23.7}, "800 °C": {"r²SCAN": -7.5, "r²SCAN+rVV10": -6.8, "PBEsol": -5.8, "RPBE": -8.6}}}}, "the lowest form, in r²SCAN": {"form": "The guest lies 1.66 Å from the nearest site, which is one of Ta. Site with no atom of its own within 0.7 Å: Ta (1.7 Å from the guest). An atom of Ta (2.4 Å from the guest) lies off the sites, or shares one.", "guest's nearest atoms' distances, Å": {"Ta": [2.35, 2.38, 2.55, 2.59, 2.59, 2.7, 2.7]}, "guest's Bader charge, e": -1.13, "guest's Bader volume, Å³": 17.4, "quanta of the guest's vibrations, meV": [20, 23, 42], "relaxation volume, Å³": 21.2, "strain energy of the fixed cell, eV": 0.13, "atoms around the guest (x y z from it, Å)": "Ta 1.59 -1.59 0.68; Ta -1.46 1.46 -1.17; Ta -1.23 1.23 1.85; Ta -1.53 -2.01 0.60; Ta 2.01 1.53 0.60; Ta -0.41 -1.59 -2.15; Ta 1.59 0.41 -2.15; Ta -0.38 -1.57 3.24"}, "path": {"about": "These hops can be repeated without end, with any steps between forms that differ by under 0.35 Å, which are taken to have no barrier and aren't listed. Energies here are r²SCAN's with the quicker settings, which can be 0.1 eV or more off, over form A, which is the lowest. A form with no energy wasn't fully relaxed in DFT, and its shape may be a learned potential's.", "forms": {"A": {"energy, eV": 0.0, "form": "The guest lies 1.66 Å from the nearest site, which is one of Ta. Site with no atom of its own within 0.7 Å: Ta (1.7 Å from the guest). An atom of Ta (2.4 Å from the guest) lies off the sites, or shares one.", "guest's nearest atoms' distances, Å": {"Ta": [2.35, 2.38, 2.55, 2.59, 2.59, 2.7, 2.7]}}, "B": {"energy, eV": null, "form": "The guest lies 1.81 Å from the nearest site, which is one of Ta.", "guest's nearest atoms' distances, Å": {"Ta": [2.39, 2.4, 2.4, 2.4, 2.44]}}, "C": {"energy, eV": 1.15, "form": "The guest lies 1.38 Å from the nearest site, which is one of Ta. Site with no atom of its own within 0.7 Å: Ta (1.4 Å from the guest). An atom of Ta (2.3 Å from the guest) lies off the sites, or shares one.", "guest's nearest atoms' distances, Å": {"Ta": [2.33, 2.46, 2.46, 2.5, 2.54, 2.84, 2.88]}}}, "hops": [{"from": "A", "to": "B", "top, eV": null, "note": "No saddle was shown to join these forms. The path is a learned potential's or a straight one, which DFT checked only by single points."}, {"from": "B", "to": "C", "in which": "the guest moves 1.39 Å", "top, eV": 1.15}, {"from": "C", "to": "C", "in which": "the guest moves 1.39 Å", "top, eV": 1.25}, {"from": "C", "to": "B", "in which": "the guest moves 1.39 Å", "top, eV": 1.15}, {"from": "B", "to": "A", "top, eV": null, "note": "No saddle was shown to join these forms. The path is a learned potential's or a straight one, which DFT checked only by single points."}]}, "notes_on_the_results": {"doubts": ["The hop that limits travel in all three dimensions has no final energy, so that barrier is rougher.", "The barrier of a further direction rests on a hop that DFT checked only by single points, as no descent from a saddle confirmed it. No path was found without that hop."]}, "run_times": ["a perfect crystal, relaxed in r²SCAN in VASP, 3 runs (1 to 30 atoms): 60 to 4,807 s each on 32 vCPUs (AMD EPYC).", "a perfect crystal, relaxed in PBEsol in VASP, 2 runs (1 to 30 atoms): 65 to 2,966 s each on 32 vCPUs (AMD EPYC, Intel Xeon).", "a perfect crystal, relaxed in RPBE in VASP, 2 runs (1 to 30 atoms): 53 to 4,966 s each on 32 vCPUs (AMD EPYC, Intel Xeon).", "a perfect crystal, relaxed in r²SCAN+rVV10 in VASP, 2 runs (1 to 30 atoms): 73 to 3,848 s each on 32 vCPUs (AMD EPYC).", "a reference gas, relaxed in r²SCAN in VASP, with its vibrations, 3 runs (2 atoms): 171 to 225 s each on 16 vCPUs (AMD EPYC).", "a reference gas, relaxed in PBEsol in VASP, with its vibrations, 3 runs (2 atoms): 78 to 195 s each on 16 vCPUs (AMD EPYC).", "a reference gas, relaxed in RPBE in VASP, with its vibrations, 3 runs (2 atoms): 80 to 177 s each on 16 vCPUs (AMD EPYC).", "a reference gas, relaxed in r²SCAN+rVV10 in VASP, with its vibrations, 3 runs (2 atoms): 389 to 766 s each on 16 vCPUs (AMD EPYC).", "single points in r²SCAN and r²SCAN+rVV10 in VASP, with Bader charges by critic2, and r²SCAN's levels on the fine mesh, 9 runs (120 to 121 atoms): 6,129 to 15,650 s each on 32 vCPUs (AMD EPYC, Intel Xeon).", "a PBEsol single point in VASP, on the coarse mesh, 9 runs (120 to 121 atoms): 1,196 to 3,837 s each on 16 vCPUs (AMD EPYC, Intel Xeon).", "a RPBE single point in VASP, on the coarse mesh, 9 runs (120 to 121 atoms): 1,374 to 2,947 s each on 16 vCPUs (AMD EPYC).", "a search for forms and paths with the learned potential PET-OMat-S 1.0, which only proposes structures (121 atoms): 2,485 s on 8 vCPUs (AMD EPYC).", "a search for forms and paths with the learned potential PET-MAD-S 1.6, which only proposes structures (121 atoms): 1,569 s on 8 vCPUs (AMD EPYC).", "the choice of the next runs, with any further paths from the learned potential PET-OMat-S 1.0, 10 runs: 2 to 35 s each on 4 vCPUs (AMD EPYC, Intel Xeon).", "a r²SCAN single point in VASP, to screen a proposed structure, 73 runs (121 atoms): 1,112 to 3,091 s each on 16 vCPUs (AMD EPYC, Intel Xeon).", "a r²SCAN relaxation in VASP, with the guest's force constants, 5 runs (121 atoms): 4,405 to 15,806 s each on 32 vCPUs (AMD EPYC, Intel Xeon).", "a r²SCAN search for a saddle in VASP, with the guest's force constants and a descent to its ends, 10 runs (121 atoms): 3,075 to 25,250 s each on 32 vCPUs (AMD EPYC, Intel Xeon).", "a r²SCAN search for a saddle in VASP, from an elastic band, with the guest's force constants and a descent to its ends, 2 runs (121 atoms): 23,634 to 30,608 s each on 32 vCPUs (AMD EPYC, Intel Xeon).", "the choice of the next runs, with any further paths from the learned potential PET-OMat-S 1.0, 9 runs: 1 to 85 s each on 16 vCPUs (AMD EPYC 9755, Intel Xeon 6975P-C).", "PBEsol single points in VASP, with and without spin, 2 runs (121 atoms): 5,364 to 5,957 s each on 16 vCPUs (AMD EPYC)."]}